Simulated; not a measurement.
{"series": "Ordered monolayers: R–SH → RS* + ½ H₂; bare Ta(110); 3.72 molecules per nm²", "what_changes": "the tail", "about": "These values are gathered from the members' own records, and the series may have further members that aren't given here. A pair of members is compared in the methods that have both. The methods disagree on it if two put it in opposite orders, each by more than any stated margin, and it's otherwise too close to tell if one is within that margin. Signs are counted likewise. A percentage is null where the mean size is within the margin. Agreement between methods doesn't show that they're right.", "quantities": [{"quantity": "the energy of the equation, per molecule, in eV", "methods_and_checks": ["Plane-wave PAW DFT in VASP 6.6.1, at 0 K with no vibrations. rev-vdW-DF2 relaxed the structures, and r²SCAN+rVV10, optB88-vdW and BEEF-vdW are single points on those. These calculations missed our marks against measured monolayers, as their changes of work function are off by 69 to 87%, mostly too negative, and their energies are unchecked. A second, harder search of 55 random layers found a packing over 0.1 eV lower for 3 of them, by up to 0.3 eV (16%). It moved their changes of work function, which depend strongly on the packing, by about 0.14 eV (12%) on average, and by up to 1.6 eV."], "members": [{"member": "R = ethyl", "rev-vdW-DF2": -2.96, "r²SCAN+rVV10": -3.28, "optB88-vdW": -2.92, "BEEF-vdW": -2.65}, {"member": "R = butyl", "rev-vdW-DF2": -3.09, "r²SCAN+rVV10": -3.4, "optB88-vdW": -3.1, "BEEF-vdW": -2.77}, {"member": "R = 1H,1H,2H,2H-perfluorohexyl", "rev-vdW-DF2": -3.18, "r²SCAN+rVV10": -3.63, "optB88-vdW": -3.38, "BEEF-vdW": -2.94}, {"member": "R = pentafluorophenyl", "note": "This layer is overcrowded: in rev-vdW-DF2 that of 3.26 per nm², at -3.38 eV a molecule, is lower even per area. Another packing fell 2.57 eV a molecule lower in rev-vdW-DF2, as its C–F bond parted, so this layer may not last.", "rev-vdW-DF2": -2.95, "r²SCAN+rVV10": -3.35, "optB88-vdW": -3.05, "BEEF-vdW": -2.71}, {"member": "R = phenyl", "note": "A ring has leant over, and binds the metal through its own carbons, so its values are unlike an upright layer's, which in BEEF-vdW is often the lower. Another packing fell 0.41 eV a molecule lower in rev-vdW-DF2, as its S–C bond parted, so this layer may not last.", "rev-vdW-DF2": -3.45, "r²SCAN+rVV10": -3.86, "optB88-vdW": -3.29, "BEEF-vdW": -2.69}, {"member": "R = benzyl", "note": "A ring has leant over, and binds the metal through its own carbons, so its values are unlike an upright layer's, which in BEEF-vdW is often the lower.", "rev-vdW-DF2": -3.51, "r²SCAN+rVV10": -3.91, "optB88-vdW": -3.38, "BEEF-vdW": -2.65}, {"member": "R = octyl", "rev-vdW-DF2": -3.4, "r²SCAN+rVV10": -3.71, "optB88-vdW": -3.55, "BEEF-vdW": -3.02}, {"member": "R = 1H,1H,2H,2H-perfluorodecyl", "rev-vdW-DF2": -3.47, "r²SCAN+rVV10": -3.95, "optB88-vdW": -3.85, "BEEF-vdW": -3.36}, {"member": "R = 11-aminoundecyl", "rev-vdW-DF2": -3.76, "r²SCAN+rVV10": -4.09, "optB88-vdW": -4.04, "BEEF-vdW": -3.31}, {"member": "R = 11-hydroxyundecyl", "rev-vdW-DF2": -3.75, "r²SCAN+rVV10": -4.09, "optB88-vdW": -4.02, "BEEF-vdW": -3.23}, {"member": "R = undec-10-enyl", "rev-vdW-DF2": -3.63, "r²SCAN+rVV10": -3.93, "optB88-vdW": -3.87, "BEEF-vdW": -3.24}, {"member": "R = undecyl", "rev-vdW-DF2": -3.65, "r²SCAN+rVV10": -3.97, "optB88-vdW": -3.9, "BEEF-vdW": -3.22}, {"member": "R = 12,12,12-trifluorododecyl", "rev-vdW-DF2": -3.82, "r²SCAN+rVV10": -4.15, "optB88-vdW": -4.14, "BEEF-vdW": -3.42}, {"member": "R = biphenyl-4-yl", "note": "Another packing fell 0.55 eV a molecule lower in rev-vdW-DF2, as its S–C bond parted, so this layer may not last.", "rev-vdW-DF2": -3.38, "r²SCAN+rVV10": -3.7, "optB88-vdW": -3.54, "BEEF-vdW": -3.01}, {"member": "R = dodecyl", "rev-vdW-DF2": -3.73, "r²SCAN+rVV10": -4.05, "optB88-vdW": -4.02, "BEEF-vdW": -3.31}, {"member": "R = octadecyl", "rev-vdW-DF2": -4.3, "r²SCAN+rVV10": -4.63, "optB88-vdW": -4.8, "BEEF-vdW": -3.71}], "agreement": {"margin": 0.1, "all methods": {"on_each_member's_sign": {"agree": 16, "disagree": 0}, "on_each_pair's_order": {"agree": 75, "disagree": 10, "too_close_to_tell": 35}}, "r²SCAN+rVV10 against rev-vdW-DF2": {"on_each_member's_sign": {"agree": 16, "disagree": 0}, "on_each_pair's_order": {"agree": 91, "disagree": 0, "too_close_to_tell": 29}, "mean_difference": -0.354, "mean_absolute_difference_as_percent_of_the_mean_size": 10.1, "mean_absolute_difference_in_changes_between_members_as_percent_of_their_mean_size": 14.6}, "optB88-vdW against rev-vdW-DF2": {"on_each_member's_sign": {"agree": 16, "disagree": 0}, "on_each_pair's_order": {"agree": 93, "disagree": 2, "too_close_to_tell": 25}, "mean_difference": -0.176, "mean_absolute_difference_as_percent_of_the_mean_size": 6.2, "mean_absolute_difference_in_changes_between_members_as_percent_of_their_mean_size": 52.2}, "BEEF-vdW against rev-vdW-DF2": {"on_each_member's_sign": {"agree": 16, "disagree": 0}, "on_each_pair's_order": {"agree": 78, "disagree": 8, "too_close_to_tell": 34}, "mean_difference": 0.424, "mean_absolute_difference_as_percent_of_the_mean_size": 12.1, "mean_absolute_difference_in_changes_between_members_as_percent_of_their_mean_size": 52.0}}}, {"quantity": "the change of work function, in eV", "methods_and_checks": ["Plane-wave PAW DFT in VASP 6.6.1, at 0 K with no vibrations. rev-vdW-DF2 relaxed the structures, and r²SCAN+rVV10, optB88-vdW and BEEF-vdW are single points on those. These calculations missed our marks against measured monolayers, as their changes of work function are off by 69 to 87%, mostly too negative, and their energies are unchecked. A second, harder search of 55 random layers found a packing over 0.1 eV lower for 3 of them, by up to 0.3 eV (16%). It moved their changes of work function, which depend strongly on the packing, by about 0.14 eV (12%) on average, and by up to 1.6 eV."], "members": [{"member": "R = ethyl", "rev-vdW-DF2": -2.12, "r²SCAN+rVV10": -2.3, "optB88-vdW": -2.09, "BEEF-vdW": -2.01}, {"member": "R = butyl", "rev-vdW-DF2": -2.16, "r²SCAN+rVV10": -2.32, "optB88-vdW": -2.13, "BEEF-vdW": -2.08}, {"member": "R = 1H,1H,2H,2H-perfluorohexyl", "rev-vdW-DF2": -0.47, "r²SCAN+rVV10": -0.62, "optB88-vdW": -0.43, "BEEF-vdW": -0.38}, {"member": "R = pentafluorophenyl", "note": "This layer is overcrowded: in rev-vdW-DF2 that of 3.26 per nm², at -3.38 eV a molecule, is lower even per area. Another packing fell 2.57 eV a molecule lower in rev-vdW-DF2, as its C–F bond parted, so this layer may not last.", "rev-vdW-DF2": -0.3, "r²SCAN+rVV10": -0.52, "optB88-vdW": -0.24, "BEEF-vdW": -0.17}, {"member": "R = phenyl", "note": "A ring has leant over, and binds the metal through its own carbons, so its values are unlike an upright layer's, which in BEEF-vdW is often the lower. Another packing fell 0.41 eV a molecule lower in rev-vdW-DF2, as its S–C bond parted, so this layer may not last.", "rev-vdW-DF2": -1.9, "r²SCAN+rVV10": -2.08, "optB88-vdW": -1.85, "BEEF-vdW": -1.79}, {"member": "R = benzyl", "note": "A ring has leant over, and binds the metal through its own carbons, so its values are unlike an upright layer's, which in BEEF-vdW is often the lower.", "rev-vdW-DF2": -1.85, "r²SCAN+rVV10": -2.06, "optB88-vdW": -1.8, "BEEF-vdW": -1.74}, {"member": "R = octyl", "rev-vdW-DF2": -2.13, "r²SCAN+rVV10": -2.28, "optB88-vdW": -2.1, "BEEF-vdW": -2.05}, {"member": "R = 1H,1H,2H,2H-perfluorodecyl", "rev-vdW-DF2": -0.19, "r²SCAN+rVV10": -0.34, "optB88-vdW": -0.15, "BEEF-vdW": -0.09}, {"member": "R = 11-aminoundecyl", "rev-vdW-DF2": -2.55, "r²SCAN+rVV10": -2.71, "optB88-vdW": -2.52, "BEEF-vdW": -2.46}, {"member": "R = 11-hydroxyundecyl", "rev-vdW-DF2": -2.04, "r²SCAN+rVV10": -2.2, "optB88-vdW": -2.01, "BEEF-vdW": -1.95}, {"member": "R = undec-10-enyl", "rev-vdW-DF2": -1.89, "r²SCAN+rVV10": -2.03, "optB88-vdW": -1.86, "BEEF-vdW": -1.81}, {"member": "R = undecyl", "rev-vdW-DF2": -2.08, "r²SCAN+rVV10": -2.23, "optB88-vdW": -2.05, "BEEF-vdW": -2.0}, {"member": "R = 12,12,12-trifluorododecyl", "rev-vdW-DF2": -1.17, "r²SCAN+rVV10": -1.32, "optB88-vdW": -1.14, "BEEF-vdW": -1.09}, {"member": "R = biphenyl-4-yl", "note": "Another packing fell 0.55 eV a molecule lower in rev-vdW-DF2, as its S–C bond parted, so this layer may not last.", "rev-vdW-DF2": -1.7, "r²SCAN+rVV10": -1.87, "optB88-vdW": -1.66, "BEEF-vdW": -1.61}, {"member": "R = dodecyl", "rev-vdW-DF2": -2.11, "r²SCAN+rVV10": -2.27, "optB88-vdW": -2.08, "BEEF-vdW": -2.04}, {"member": "R = octadecyl", "rev-vdW-DF2": -2.14, "r²SCAN+rVV10": -2.3, "optB88-vdW": -2.11, "BEEF-vdW": -2.08}], "agreement": {"margin": 0.3, "all methods": {"on_each_member's_sign": {"agree": 14, "disagree": 0, "too_close_to_tell": 2}, "on_each_pair's_order": {"agree": 69, "disagree": 0, "too_close_to_tell": 51}}, "r²SCAN+rVV10 against rev-vdW-DF2": {"on_each_member's_sign": {"agree": 14, "disagree": 0, "too_close_to_tell": 2}, "on_each_pair's_order": {"agree": 69, "disagree": 0, "too_close_to_tell": 51}, "mean_difference": -0.166, "mean_absolute_difference_as_percent_of_the_mean_size": 9.9, "mean_absolute_difference_in_changes_between_members_as_percent_of_their_mean_size": 3.0}, "optB88-vdW against rev-vdW-DF2": {"on_each_member's_sign": {"agree": 14, "disagree": 0, "too_close_to_tell": 2}, "on_each_pair's_order": {"agree": 70, "disagree": 0, "too_close_to_tell": 50}, "mean_difference": 0.0363, "mean_absolute_difference_as_percent_of_the_mean_size": 2.2, "mean_absolute_difference_in_changes_between_members_as_percent_of_their_mean_size": 1.2}, "BEEF-vdW against rev-vdW-DF2": {"on_each_member's_sign": {"agree": 14, "disagree": 0, "too_close_to_tell": 2}, "on_each_pair's_order": {"agree": 70, "disagree": 0, "too_close_to_tell": 50}, "mean_difference": 0.0906, "mean_absolute_difference_as_percent_of_the_mean_size": 5.4, "mean_absolute_difference_in_changes_between_members_as_percent_of_their_mean_size": 2.6}}}]}